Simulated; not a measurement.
{"formula": "Sr3NiGa3", "space_group": "C2/m", "property": "orbital make-up of the electronic states", "method": {"name": "r²SCAN, with Löwdin's projections of the states", "program": "our DFT code", "known_error": "In our tests on 61 crystals, our DFT code and VASP agreed within 0.05 eV on a centre and 1 point on a share nine times in ten, but another choice of orbitals often changes a share by 10 to 60% of itself, and typically moves a centre by 0.1 eV, or by 0.3 for an early metal's d and 0.7 for a metal's p."}, "notes": ["Our DFT code projects the states on free atoms' orbitals, made orthogonal by Löwdin's method, and our own script averages over energy, so counts and shares are approximate.", "A shell's centre is the mean energy of the middle 80% of its filled states, over all its element's atoms, and its marks are the means around their 10% and 90% points. Its count includes its share of the bonds, so a formally empty shell has one too.", "Energies are from the Fermi level, and states are counted down to −12 eV, or −17 for Ga 4s and Ga 4p. A shell may have gaps between its marks, so its centre is a mean and needn't be a level. Weight in a distant band can pull a mark far out, and the centre too.", "Densities of states are of both spins, and are converged to about 5%, except beside narrow peaks and in dips. Those at the Fermi level are averaged over about 0.1 eV, so beside a steep edge they take in its tail.", "The rest of the states lies in shells that aren't named, such as most elements' outer s, or in no orbital, as between the atoms. Most metals' empty p shells aren't projected on, so their neighbours' counts and shares take in part of that weight.", "The empty d shell of Sr is projected on for the shares, and not for the counts.", "The d shell of Sr is wide enough to take in part of the neighbours' states, so its weight at the Fermi level can be too high."], "caution": "The crystal's structure or ground state is in some doubt; see the notes after the results.", "structure": {"cell": {"a": 12.025, "b": 4.317, "c": 15.399, "beta": 110.54}, "sites": [["Sr", "4i", 0.0165, 0, 0.3908], ["Sr", "4i", 0.1073, 0, 0.9194], ["Sr", "4i", 0.2468, 0, 0.2369], ["Ni", "4i", 0.2743, 0, 0.6066], ["Ga", "4i", 0.3047, 0, 0.4575], ["Ga", "4i", 0.3993, 0, 0.9216], ["Ga", "4i", 0.4473, 0, 0.754]], "relaxed_in": "r²SCAN", "starting_structure": "a guess, made by putting other elements into a known structure and scaling its cell"}, "values": {"filled_shells": {"Ni 3d": {"electrons_per_atom": 9.0, "centre_eV": -1.63, "lower_mark_eV": -2.4, "upper_mark_eV": -0.8}, "Ga 4s": {"electrons_per_atom": 1.5, "centre_eV": -5.91, "lower_mark_eV": -7.6, "upper_mark_eV": -2.8}, "Ga 4p": {"electrons_per_atom": 2.7, "centre_eV": -1.6, "lower_mark_eV": -4.5, "upper_mark_eV": -0.2}}, "states_at_the_fermi_level_per_eV_per_atom": 0.61, "mean_states_per_eV_per_atom_in_ranges_from_the_fermi_level": {"−1.5 to 0 eV": 0.83, "−0.3 to 0 eV": 0.75, "0 to 0.3 eV": 0.6, "0 to 1.5 eV": 0.62}, "shares_at_the_fermi_level_percent": {"Ga 4p": 49, "Sr 4d": 31, "Ni 3d": 12, "Ga 4s": 2, "the rest": 6}, "states_at_the_fermi_level_per_eV_per_atom_of_its_element": {"Sr 4d": 0.44, "Ni 3d": 0.54, "Ga 4s": 0.026, "Ga 4p": 0.7}}, "ground_state": {"method": "r²SCAN", "program": "our DFT code", "energy_above_hull_meV_per_atom": 72, "magnetic_order": "none"}, "notes_on_the_results": {"notes": ["Within 1.5 eV of the Fermi level the density of states, per eV and atom and averaged over about 0.1 eV, is highest (1.95) at the lower end of that range. Within 1.5 eV of the Fermi level it is lowest (0.49) at +0.85 eV.", "The remaining notes are on the crystal's structure and ground state.", "The crystal's relaxation moved far from the starting structure."]}, "run_times": {"this_property": ["Our DFT code, r²SCAN single point with density of states, 2 runs (14 atoms, 9×9×9 k-mesh, 16×16×16 k-mesh for the density of states): 4.5 to 5.2 min each on 16 vCPUs (AMD EPYC).", "Of these, the runs added for the analysis of the shells (methods run: r²SCAN) used 82 vCPU-minutes.", "Of these, the runs added for the analysis of the Fermi level (methods run: r²SCAN) used 71 vCPU-minutes.", "A calculation may also rest on runs that weren't added for it."]}}